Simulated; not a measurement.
{"series": "Reactions of Rh(acac)(cod) in the gas: oxidative addition", "what_changes": "the other molecule", "about": "These values are gathered from the members' own records, and the series may have further members that aren't given here. A pair of members is compared in the methods that have both. The methods disagree on it if two put it in opposite orders, each by more than any stated margin, and it's otherwise too close to tell if one is within that margin. Signs are counted likewise. A percentage is null where the mean size is within the margin. Agreement between methods doesn't show that they're right.", "quantities": [{"quantity": "the reaction's enthalpy at 298 K, in kJ/mol", "methods_and_checks": ["Single points in def2-TZVPD in PySCF, on ωB97X-D3(BJ) structures (or in a few cases ωB97X-V's) that the learned potential OrbMol-v2 proposed, with harmonic thermal terms. Each is one reaction of free molecules in the gas, which was listed by rule, and the pair may react faster in another way. Against measurements on small molecules, ωB97M-V missed three of our five marks. Its reaction enthalpies are off by 7 kJ/mol on average (8%) in 27 cases with no transition metal, which passed, and by 20 (24%) in 14 with one, which missed. Its 16 rates of abstraction are off threefold on average, which passed. Its 12 other rates are off twentyfold, and their changes between like cases by 106%, which missed. The worst are its only two of transition metals: Ti(NMe2)4 with NH3 is ten million times too slow, for no known reason, and Fe(CO)4 with H2, which changes spin, 20,000 times too fast. Its 20 activation energies are off by 7 kJ/mol (42%), which missed. In that order CCSD(T), which lacks that Ti case, is off by 6%, 16%, elevenfold, eightfold and 21%. Four more cases have no calculated rate. Nearly all the rates are of silanes and germanes, and none is of Mo, W, Ru, Rh or Ir, nor of an exchange between centres, a silylation, an addition to an oxo or a transfer of O."], "members": [{"member": "Rh(acac)(cod) + CH3CH2I → Rh(C2H5)(acac)(cod)I (acac is acetylacetonate, C5H7O2) (cod is 1,5-cyclooctadiene, C8H12)", "note": "Its own record has doubts.", "ωB97M-V": 3.6, "PW6B95-D3(BJ)": 5.3, "PBE0-D3(BJ)": 17.2, "r²SCAN-D4": 3.2}, {"member": "Rh(acac)(cod) + CH3OH → RhH(CH3O)(acac)(cod) (acac is acetylacetonate, C5H7O2) (cod is 1,5-cyclooctadiene, C8H12)", "note": "Its own record has doubts.", "ωB97M-V": 93.4, "PW6B95-D3(BJ)": 102.0, "PBE0-D3(BJ)": 102.0, "r²SCAN-D4": 66.7}, {"member": "Rh(acac)(cod) + CH4 → RhH(acac)(CH3)(cod) (acac is acetylacetonate, C5H7O2) (cod is 1,5-cyclooctadiene, C8H12)", "note": "Its own record has doubts.", "ωB97M-V": 107.4, "PW6B95-D3(BJ)": 121.7, "PBE0-D3(BJ)": 115.7, "r²SCAN-D4": 98.6}, {"member": "Rh(acac)(cod) + H2 → RhH2(acac)(cod) (acac is acetylacetonate, C5H7O2) (cod is 1,5-cyclooctadiene, C8H12)", "note": "Its own record has doubts.", "ωB97M-V": 50.2, "PW6B95-D3(BJ)": 65.5, "PBE0-D3(BJ)": 57.8, "r²SCAN-D4": 47.0}, {"member": "Rh(acac)(cod) + HCl → RhH(acac)(cod)Cl (acac is acetylacetonate, C5H7O2) (cod is 1,5-cyclooctadiene, C8H12)", "note": "Its own record has doubts.", "ωB97M-V": 1.0, "PW6B95-D3(BJ)": 8.5, "PBE0-D3(BJ)": 6.1, "r²SCAN-D4": -16.3}, {"member": "Rh(acac)(cod) + HI → RhH(acac)(cod)I (acac is acetylacetonate, C5H7O2) (cod is 1,5-cyclooctadiene, C8H12)", "note": "Its own record has doubts.", "ωB97M-V": -33.8, "PW6B95-D3(BJ)": -29.8, "PBE0-D3(BJ)": -33.1, "r²SCAN-D4": -46.8}, {"member": "Rh(acac)(cod) + N2H4 → Rh(acac)(NH2)2(cod) (acac is acetylacetonate, C5H7O2) (cod is 1,5-cyclooctadiene, C8H12)", "note": "Its own record has doubts.", "ωB97M-V": 19.1, "PW6B95-D3(BJ)": 27.2, "PBE0-D3(BJ)": 37.2, "r²SCAN-D4": -4.2}, {"member": "Rh(acac)(cod) + NH3 → RhH(acac)(NH2)(cod) (acac is acetylacetonate, C5H7O2) (cod is 1,5-cyclooctadiene, C8H12)", "note": "Its own record has doubts.", "ωB97M-V": 116.8, "PW6B95-D3(BJ)": 128.5, "PBE0-D3(BJ)": 125.0, "r²SCAN-D4": 100.8}, {"member": "Rh(acac)(cod) + Si2H6 → Rh(SiH3)2(acac)(cod) (acac is acetylacetonate, C5H7O2) (cod is 1,5-cyclooctadiene, C8H12)", "note": "Its own record has doubts.", "ωB97M-V": -43.2, "PW6B95-D3(BJ)": -33.7, "PBE0-D3(BJ)": -26.8, "r²SCAN-D4": -34.5}, {"member": "Rh(acac)(cod) + SiH2Cl2 → Rh(SiH2Cl)(acac)(cod)Cl (acac is acetylacetonate, C5H7O2) (cod is 1,5-cyclooctadiene, C8H12)", "note": "Its own record has doubts.", "ωB97M-V": 25.6, "PW6B95-D3(BJ)": 23.7, "PBE0-D3(BJ)": 28.0, "r²SCAN-D4": 17.1}, {"member": "Rh(acac)(cod) + SiH2Cl2 → RhH(SiHCl2)(acac)(cod) (acac is acetylacetonate, C5H7O2) (cod is 1,5-cyclooctadiene, C8H12)", "note": "Its own record has doubts.", "ωB97M-V": -29.2, "PW6B95-D3(BJ)": -19.6, "PBE0-D3(BJ)": -23.2, "r²SCAN-D4": -31.7}, {"member": "Rh(acac)(cod) + SiH4 → RhH(SiH3)(acac)(cod) (acac is acetylacetonate, C5H7O2) (cod is 1,5-cyclooctadiene, C8H12)", "note": "Its own record has doubts.", "ωB97M-V": 7.8, "PW6B95-D3(BJ)": 18.5, "PBE0-D3(BJ)": 12.9, "r²SCAN-D4": 2.9}], "agreement": {"margin": 4.0, "all methods": {"on_each_member's_sign": {"agree": 8, "disagree": 2, "too_close_to_tell": 2}, "on_each_pair's_order": {"agree": 58, "disagree": 5, "too_close_to_tell": 3}}, "PW6B95-D3(BJ) against ωB97M-V": {"on_each_member's_sign": {"agree": 10, "disagree": 0, "too_close_to_tell": 2}, "on_each_pair's_order": {"agree": 63, "disagree": 0, "too_close_to_tell": 3}, "mean_difference": 8.26, "mean_absolute_difference_as_percent_of_the_mean_size": 19.4, "mean_absolute_difference_in_changes_between_members_as_percent_of_their_mean_size": 9.0}, "PBE0-D3(BJ) against ωB97M-V": {"on_each_member's_sign": {"agree": 10, "disagree": 0, "too_close_to_tell": 2}, "on_each_pair's_order": {"agree": 61, "disagree": 3, "too_close_to_tell": 2}, "mean_difference": 8.34, "mean_absolute_difference_as_percent_of_the_mean_size": 18.8, "mean_absolute_difference_in_changes_between_members_as_percent_of_their_mean_size": 9.5}, "r²SCAN-D4 against ωB97M-V": {"on_each_member's_sign": {"agree": 8, "disagree": 1, "too_close_to_tell": 3}, "on_each_pair's_order": {"agree": 59, "disagree": 3, "too_close_to_tell": 4}, "mean_difference": -9.66, "mean_absolute_difference_as_percent_of_the_mean_size": 25.1, "mean_absolute_difference_in_changes_between_members_as_percent_of_their_mean_size": 18.7}}}, {"quantity": "the enthalpy of the fastest path's highest saddle over the free reactants at 298 K, in kJ/mol", "methods_and_checks": ["Single points in def2-TZVPD in PySCF, on ωB97X-D3(BJ) structures (or in a few cases ωB97X-V's) that the learned potential OrbMol-v2 proposed, with harmonic thermal terms. Each is one reaction of free molecules in the gas, which was listed by rule, and the pair may react faster in another way. Against measurements on small molecules, ωB97M-V missed three of our five marks. Its reaction enthalpies are off by 7 kJ/mol on average (8%) in 27 cases with no transition metal, which passed, and by 20 (24%) in 14 with one, which missed. Its 16 rates of abstraction are off threefold on average, which passed. Its 12 other rates are off twentyfold, and their changes between like cases by 106%, which missed. The worst are its only two of transition metals: Ti(NMe2)4 with NH3 is ten million times too slow, for no known reason, and Fe(CO)4 with H2, which changes spin, 20,000 times too fast. Its 20 activation energies are off by 7 kJ/mol (42%), which missed. In that order CCSD(T), which lacks that Ti case, is off by 6%, 16%, elevenfold, eightfold and 21%. Four more cases have no calculated rate. Nearly all the rates are of silanes and germanes, and none is of Mo, W, Ru, Rh or Ir, nor of an exchange between centres, a silylation, an addition to an oxo or a transfer of O."], "members": [{"member": "Rh(acac)(cod) + CH3CH2I → Rh(C2H5)(acac)(cod)I (acac is acetylacetonate, C5H7O2) (cod is 1,5-cyclooctadiene, C8H12)", "note": "Its own record has doubts.", "ωB97M-V": 138.1, "PW6B95-D3(BJ)": 126.0, "PBE0-D3(BJ)": 129.4, "r²SCAN-D4": 108.2}, {"member": "Rh(acac)(cod) + CH3OH → RhH(CH3O)(acac)(cod) (acac is acetylacetonate, C5H7O2) (cod is 1,5-cyclooctadiene, C8H12)", "note": "Its own record has doubts.", "ωB97M-V": 160.6, "PW6B95-D3(BJ)": 166.0, "PBE0-D3(BJ)": 159.9, "r²SCAN-D4": 126.1}, {"member": "Rh(acac)(cod) + CH4 → RhH(acac)(CH3)(cod) (acac is acetylacetonate, C5H7O2) (cod is 1,5-cyclooctadiene, C8H12)", "note": "Its own record has doubts.", "ωB97M-V": 155.5, "PW6B95-D3(BJ)": 167.7, "PBE0-D3(BJ)": 155.4, "r²SCAN-D4": 140.9}, {"member": "Rh(acac)(cod) + H2 → RhH2(acac)(cod) (acac is acetylacetonate, C5H7O2) (cod is 1,5-cyclooctadiene, C8H12)", "note": "Its own record has doubts.", "ωB97M-V": 78.3, "PW6B95-D3(BJ)": 92.0, "PBE0-D3(BJ)": 79.2, "r²SCAN-D4": 68.8}, {"member": "Rh(acac)(cod) + HCl → RhH(acac)(cod)Cl (acac is acetylacetonate, C5H7O2) (cod is 1,5-cyclooctadiene, C8H12)", "note": "Its own record has doubts.", "ωB97M-V": 58.5, "PW6B95-D3(BJ)": 59.3, "PBE0-D3(BJ)": 48.9, "r²SCAN-D4": 27.3}, {"member": "Rh(acac)(cod) + HI → RhH(acac)(cod)I (acac is acetylacetonate, C5H7O2) (cod is 1,5-cyclooctadiene, C8H12)", "note": "Its own record has doubts.", "ωB97M-V": 12.6, "PW6B95-D3(BJ)": 7.2, "PBE0-D3(BJ)": -2.7, "r²SCAN-D4": -15.4}, {"member": "Rh(acac)(cod) + N2H4 → Rh(acac)(NH2)2(cod) (acac is acetylacetonate, C5H7O2) (cod is 1,5-cyclooctadiene, C8H12)", "note": "Its own record has doubts.", "ωB97M-V": 210.6, "PW6B95-D3(BJ)": 198.2, "PBE0-D3(BJ)": 198.9, "r²SCAN-D4": 154.3}, {"member": "Rh(acac)(cod) + NH3 → RhH(acac)(NH2)(cod) (acac is acetylacetonate, C5H7O2) (cod is 1,5-cyclooctadiene, C8H12)", "note": "Its own record has doubts.", "ωB97M-V": 166.0, "PW6B95-D3(BJ)": 173.6, "PBE0-D3(BJ)": 163.5, "r²SCAN-D4": 138.6}, {"member": "Rh(acac)(cod) + Si2H6 → Rh(SiH3)2(acac)(cod) (acac is acetylacetonate, C5H7O2) (cod is 1,5-cyclooctadiene, C8H12)", "note": "Its own record has doubts.", "ωB97M-V": 42.2, "PW6B95-D3(BJ)": 35.5, "PBE0-D3(BJ)": 42.7, "r²SCAN-D4": 42.1}, {"member": "Rh(acac)(cod) + SiH2Cl2 → Rh(SiH2Cl)(acac)(cod)Cl (acac is acetylacetonate, C5H7O2) (cod is 1,5-cyclooctadiene, C8H12)", "note": "Its own record has doubts.", "ωB97M-V": 59.7, "PW6B95-D3(BJ)": 56.1, "PBE0-D3(BJ)": 60.2, "r²SCAN-D4": 63.0}, {"member": "Rh(acac)(cod) + SiH2Cl2 → RhH(SiHCl2)(acac)(cod) (acac is acetylacetonate, C5H7O2) (cod is 1,5-cyclooctadiene, C8H12)", "note": "Its own record has doubts.", "ωB97M-V": 5.7, "PW6B95-D3(BJ)": 3.5, "PBE0-D3(BJ)": 1.8, "r²SCAN-D4": 1.5}, {"member": "Rh(acac)(cod) + SiH4 → RhH(SiH3)(acac)(cod) (acac is acetylacetonate, C5H7O2) (cod is 1,5-cyclooctadiene, C8H12)", "note": "Its own record has doubts.", "ωB97M-V": 29.8, "PW6B95-D3(BJ)": 31.5, "PBE0-D3(BJ)": 25.2, "r²SCAN-D4": 22.2}], "agreement": {"margin": 4.0, "all methods": {"on_each_member's_sign": {"agree": 10, "disagree": 1, "too_close_to_tell": 1}, "on_each_pair's_order": {"agree": 59, "disagree": 3, "too_close_to_tell": 4}}, "PW6B95-D3(BJ) against ωB97M-V": {"on_each_member's_sign": {"agree": 11, "disagree": 0, "too_close_to_tell": 1}, "on_each_pair's_order": {"agree": 62, "disagree": 0, "too_close_to_tell": 4}, "mean_difference": -0.0833, "mean_absolute_difference_as_percent_of_the_mean_size": 7.5, "mean_absolute_difference_in_changes_between_members_as_percent_of_their_mean_size": 12.6}, "PBE0-D3(BJ) against ωB97M-V": {"on_each_member's_sign": {"agree": 10, "disagree": 0, "too_close_to_tell": 2}, "on_each_pair's_order": {"agree": 63, "disagree": 1, "too_close_to_tell": 2}, "mean_difference": -4.6, "mean_absolute_difference_as_percent_of_the_mean_size": 5.3, "mean_absolute_difference_in_changes_between_members_as_percent_of_their_mean_size": 7.7}, "r²SCAN-D4 against ωB97M-V": {"on_each_member's_sign": {"agree": 10, "disagree": 1, "too_close_to_tell": 1}, "on_each_pair's_order": {"agree": 61, "disagree": 3, "too_close_to_tell": 2}, "mean_difference": -20.0, "mean_absolute_difference_as_percent_of_the_mean_size": 22.1, "mean_absolute_difference_in_changes_between_members_as_percent_of_their_mean_size": 24.8}}}]}